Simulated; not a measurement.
{"material": "P-31m BaSb₂O₆(11-20) on P6₃/mmc SrAgP(10-12)", "family": "junctions of semiconductors and insulators", "design": {"substrate": "SrAgP", "film": "BaSb2O6", "fit": 1}, "method": "One abrupt interface between two stoichiometric slabs in vacuum, at 0 K, with the film strained to the substrate. Indices are on the axes of each space group's standard setting. Each crystal was relaxed beforehand in r²SCAN+rVV10 in VASP. The learned potential PET-MAD ranked its faces and endings, and with D3 chose the arrangement, and but for magnetic metals and some other magnets set the film's thinning and inner displacements and each slab's far face, which DFT holds as they are. r²SCAN+rVV10 in our DFT code (PAW, 480 eV, dipole correction) relaxed up to 6 Å on each side of the interface, and the same atoms of each slab alone, for up to three pairs of endings. The values are those of the pair with the highest work of separation less the cost of its two cuts, which is the potential's less what the bare slabs gain in DFT. Band edges are those of the unstrained bulk crystals in HSE06, plus any spin–orbit shift from r²SCAN in VASP, lined up by the atoms' potentials in each slab's middle, and followed to the interface along any field there.", "check_against_measurements": {"summary": "The valence offsets were compared with published measurements on 103 pairs, whatever face was measured, and the conduction offsets on 40, many of them derived from measured gaps. They were 0.91 and 0.93 eV off (root mean square). Half of the valence offsets were within 0.38 eV, but 19 missed by over 1 eV, and the worst by 3.9 eV. Sorted afterwards, those with a face that is said to be made neutral by a partly filled plane, or with a warning of a field, did no better than predicting no change, and those with a gap of over 6 eV were about 1.2 eV off. The work and the dipole are unchecked. About a fifth of the library was added after this comparison: most of its magnets, ordered alloys and semimetals, every crystal of over 24 atoms, and those with Pr, Nd or a noble gas.", "properties": {"valence offset": {"bar": "missed, with a mean error in a change of 0.92 eV, against a bar of 0.35 and 1.76 for predicting no change", "least_change_taken_as_resolved": "0.95 eV"}, "conduction offset": {"bar": "missed, with a mean error in a change of 0.70 eV, against a bar of 0.35 and 1.42 for predicting no change", "least_change_taken_as_resolved": "0.95 eV"}}}, "warnings": ["Nothing tests whether the two crystals would react, or whether this interface could be grown. Other faces, endings or oxygen contents can give very different values."], "caution": "Some of these results are doubtful; see the notes after them.", "substrate": {"formula": "SrAgP", "space_group": "P6_3/mmc", "lattice_lengths_A": [4.394, 4.394, 8.251], "face": "(10-12)", "cells_in_the_ending": 1, "outer_planes_before_relaxing": "AgP, Sr₂ at 0.5 Å, AgP at 0.9 Å, AgP at 2.8 Å", "hse06_gap_eV": 0.94, "r2scan_rvv10_gap_without_spin_orbit_coupling_eV": 0.6, "spin_orbit_coupling_included": true, "bare_ionisation_energy_eV": 3.3, "bare_electron_affinity_eV": 2.36}, "film": {"formula": "BaSb2O6", "space_group": "P-31m", "lattice_lengths_A": [5.313, 5.313, 5.758], "face": "(11-20)", "cells_in_the_ending": 1, "outer_planes_before_relaxing": "O₂, O at 0.4 Å, BaSb₂ at 1.0 Å, O at 1.6 Å", "note": "The lattice lengths are the unstrained crystal's, and the bare levels the strained film's.", "hse06_gap_eV": 4.87, "r2scan_rvv10_gap_without_spin_orbit_coupling_eV": 3.77, "spin_orbit_coupling_included": true, "bare_ionisation_energy_eV": 8.49, "bare_electron_affinity_eV": 3.62}, "fit": "2 cells of BaSb₂O₆(11-20) on 2 of SrAgP(10-12), with [1-100] along [1-210], in 98.6 Å² and 222 atoms; the film is strained by −2.5% and −4.5% in the plane and +2.9% along its normal", "values": {"valence_offset_eV": -3.85, "conduction_offset_eV": 0.07, "work_of_separation_J_per_m2": 1.58, "shortest_distance_across_A": 1.64, "interface_dipole_eV": 1.33, "alignment": "between types I and II, as the two conduction edges are nearly level"}, "standard_errors": {}, "definitions": {"valence_offset_eV": "The film's valence edge less the substrate's.", "conduction_offset_eV": "The film's conduction edge less the substrate's.", "work_of_separation_J_per_m2": "The energy to part the interface into two relaxed slabs, with the film still strained.", "shortest_distance_across_A": "The shortest distance between an atom of the substrate and one of the film.", "interface_dipole_eV": "How far joining raises the film's levels against the substrate's, from where a common vacuum level puts them."}, "search": ["the learned potential PET-MAD, with D3's dispersion, relaxed 32 placings, and has a work of separation of 1.73 J/m² for this one", "SrAgP ends, before relaxing and in one cell of its face, in AgP, Sr₂ at 0.5 Å, AgP at 0.9 Å, AgP at 2.8 Å", "BaSb₂O₆ ends, before relaxing and in one cell of its face, in O₂, O at 0.4 Å, BaSb₂ at 1.0 Å, O at 1.6 Å"], "other_endings": [], "bonding": "shortest distance across 1.64 Å (O–P, the film's atom first); contacts within 1.17 times their covalent radii and 0.7 Å of both atoms' shortest: O–P 1.0 per nm² at 1.64 Å, O–Ag 1.0 per nm² at 2.23 Å, O–Sr 6.1 per nm² at 2.34–2.57 Å, Sb–Ag 1.0 per nm² at 3.14 Å", "structure": {"cell_A": [[8.788, 0.0, 0.0], [0.0, 11.225, 0.0], [0.0, 0.0, 53.76]], "symbols": "Ag P Sr Sr Ag P Ag P Sr Sr Ag P Ag P Sr Sr Ag P Ag P Sr Sr Ag P Ag P Sr Sr Ag P Ag P Sr Sr Ag P Ag P Sr Sr Ag P Ag P Sr Sr Ag P Ag P Sr Sr Ag P Ag P Sr Sr Ag P Ag P Sr Sr Ag P Ag P Sr Sr Ag P Ag P Sr Sr Ag P Ag P Sr Sr Ag P Ag P Sr Sr Ag P Ag P Sr Sr Ag P O O O Ba Sb Sb O O O O O O Ba Sb Sb O O O O O O Ba Sb Sb O O O O O O Ba Sb Sb O O O O O O Ba Sb Sb O O O O O O Ba Sb Sb O O O O O O Ba Sb Sb O O O O O O Ba Sb Sb O O O O O O Ba Sb Sb O O O O O O Ba Sb Sb O O O O O O Ba Sb Sb O O O O O O Ba Sb Sb O O O O O O Ba Sb Sb O O O O O O Ba Sb Sb O O O", "substrate_atoms": 96, "positions_from_the_learned_potential_A": [[2.2, 1.33, 6.51], [4.4, 6.69, 6.54], [2.2, 4.59, 6.68], [4.39, 9.91, 6.93], [2.2, 7.66, 7.17], [0.0, 1.97, 7.16], [4.4, 3.76, 9.03], [2.2, 9.41, 9.11], [4.39, 6.97, 9.58], [2.2, 1.39, 9.65], [0.0, 10.21, 10.09], [2.2, 4.55, 10.06], [2.2, 6.31, 11.92], [4.39, 0.7, 11.92], [2.2, 9.55, 12.38], [4.39, 3.94, 12.38], [2.2, 1.56, 12.85], [0.0, 7.17, 12.85], [4.39, 8.89, 14.72], [2.2, 3.28, 14.72], [4.39, 0.91, 15.18], [2.2, 6.52, 15.18], [0.0, 4.14, 15.65], [2.2, 9.75, 15.65], [2.2, 0.25, 17.51], [4.39, 5.86, 17.51], [2.2, 3.49, 17.98], [4.39, 9.1, 17.98], [2.2, 6.72, 18.45], [0.0, 1.11, 18.45], [4.39, 2.83, 20.31], [2.2, 8.44, 20.31], [4.39, 6.07, 20.78], [2.2, 0.45, 20.78], [0.0, 9.3, 21.24], [2.2, 3.69, 21.24], [2.19, 5.37, 23.2], [4.39, 11.09, 23.02], [2.2, 8.6, 23.56], [4.37, 2.98, 23.59], [2.16, 0.55, 24.12], [8.77, 6.28, 23.98], [4.43, 8.02, 25.85], [2.16, 2.4, 25.84], [0.21, 10.95, 26.89], [2.3, 5.51, 26.71], [8.7, 2.81, 26.68], [2.26, 8.84, 26.61], [6.59, 1.33, 6.51], [0.0, 6.69, 6.54], [6.59, 4.59, 6.68], [8.79, 9.91, 6.93], [6.59, 7.66, 7.17], [4.4, 1.97, 7.16], [0.0, 3.76, 9.03], [6.59, 9.41, 9.11], [8.79, 6.97, 9.58], [6.59, 1.39, 9.65], [4.4, 10.21, 10.09], [6.59, 4.55, 10.06], [6.59, 6.31, 11.92], [8.79, 0.7, 11.92], [6.59, 9.55, 12.38], [8.79, 3.94, 12.38], [6.59, 1.56, 12.85], [4.39, 7.17, 12.85], [8.79, 8.89, 14.72], [6.59, 3.28, 14.72], [8.79, 0.91, 15.18], [6.59, 6.52, 15.18], [4.39, 4.14, 15.65], [6.59, 9.75, 15.65], [6.59, 0.25, 17.51], [8.79, 5.86, 17.51], [6.59, 3.49, 17.98], [8.79, 9.1, 17.98], [6.59, 6.72, 18.45], [4.39, 1.11, 18.45], [8.79, 2.83, 20.31], [6.59, 8.44, 20.31], [8.79, 6.07, 20.78], [6.59, 0.45, 20.78], [4.39, 9.3, 21.24], [6.59, 3.69, 21.24], [6.58, 5.35, 23.16], [0.01, 11.08, 22.98], [6.61, 8.61, 23.47], [8.76, 2.99, 23.58], [6.65, 0.54, 24.15], [4.41, 6.34, 23.91], [0.05, 7.92, 25.89], [6.5, 2.5, 25.74], [4.43, 11.21, 26.5], [6.37, 5.63, 26.5], [4.34, 3.05, 26.76], [6.64, 9.02, 26.35], [7.1, 2.32, 47.24], [4.01, 2.33, 47.25], [1.16, 2.94, 46.6], [5.56, 9.81, 46.23], [2.67, 1.75, 46.12], [8.44, 1.75, 46.12], [1.16, 0.45, 46.05], [3.71, 0.39, 45.03], [7.4, 0.38, 45.02], [2.81, 2.69, 44.39], [8.29, 2.69, 44.39], [5.55, 2.61, 44.1], [1.16, 10.11, 43.58], [7.06, 1.52, 43.39], [4.05, 1.52, 43.39], [5.55, 0.39, 42.8], [8.27, 0.42, 42.29], [2.84, 0.42, 42.29], [7.22, 2.69, 41.75], [3.87, 2.7, 41.76], [1.16, 2.7, 41.3], [5.56, 9.99, 40.67], [2.66, 1.58, 40.67], [8.45, 1.58, 40.67], [1.17, 0.45, 40.04], [3.89, 0.46, 39.59], [7.24, 0.45, 39.58], [2.83, 2.69, 39.02], [8.26, 2.7, 39.03], [5.55, 2.7, 38.56], [1.16, 9.99, 37.93], [7.06, 1.58, 37.94], [4.06, 1.58, 37.94], [5.56, 0.45, 37.3], [8.28, 0.46, 36.85], [2.84, 0.45, 36.85], [7.22, 2.69, 36.28], [3.87, 2.7, 36.29], [1.16, 2.7, 35.83], [5.56, 9.99, 35.2], [2.66, 1.58, 35.2], [8.45, 1.58, 35.2], [1.17, 0.45, 34.57], [3.96, 0.55, 34.09], [7.21, 0.57, 34.01], [2.83, 2.77, 33.59], [8.35, 2.81, 33.59], [5.56, 2.91, 33.02], [1.1, 10.0, 32.3], [7.11, 1.81, 32.44], [4.07, 1.72, 32.48], [5.6, 0.72, 31.74], [8.26, 0.67, 31.25], [2.83, 0.53, 31.45], [7.39, 3.05, 30.9], [3.71, 2.84, 30.85], [1.22, 2.83, 29.98], [5.6, 10.1, 30.04], [2.65, 1.49, 29.76], [8.35, 1.8, 29.57], [1.16, 0.42, 29.06], [4.1, 0.85, 28.73], [6.63, 10.09, 27.58], [7.1, 7.93, 47.24], [4.01, 7.94, 47.25], [1.16, 8.56, 46.6], [5.56, 4.19, 46.23], [2.67, 7.37, 46.12], [8.44, 7.36, 46.12], [1.16, 6.06, 46.05], [3.71, 6.0, 45.03], [7.4, 5.99, 45.02], [2.81, 8.3, 44.39], [8.29, 8.31, 44.39], [5.55, 8.23, 44.1], [1.16, 4.5, 43.58], [7.06, 7.13, 43.39], [4.05, 7.13, 43.39], [5.55, 6.0, 42.8], [8.27, 6.03, 42.29], [2.84, 6.03, 42.29], [7.22, 8.31, 41.75], [3.87, 8.32, 41.76], [1.16, 8.31, 41.3], [5.56, 4.38, 40.67], [2.66, 7.19, 40.67], [8.45, 7.19, 40.67], [1.17, 6.07, 40.04], [3.89, 6.07, 39.59], [7.24, 6.07, 39.58], [2.83, 8.31, 39.02], [8.26, 8.32, 39.03], [5.55, 8.31, 38.56], [1.16, 4.38, 37.93], [7.06, 7.19, 37.94], [4.06, 7.19, 37.94], [5.56, 6.07, 37.3], [8.28, 6.07, 36.85], [2.84, 6.07, 36.85], [7.22, 8.31, 36.28], [3.87, 8.32, 36.29], [1.16, 8.31, 35.83], [5.56, 4.38, 35.2], [2.66, 7.19, 35.2], [8.45, 7.19, 35.2], [1.17, 6.07, 34.57], [3.9, 6.18, 34.01], [7.16, 6.16, 34.09], [2.78, 8.42, 33.6], [8.29, 8.37, 33.56], [5.56, 8.52, 32.99], [1.29, 4.44, 32.35], [7.05, 7.32, 32.47], [3.98, 7.41, 32.42], [5.52, 6.33, 31.73], [8.31, 6.11, 31.45], [2.86, 6.3, 31.22], [7.38, 8.38, 30.79], [3.65, 8.72, 30.95], [1.09, 8.4, 29.97], [5.4, 4.58, 29.93], [2.79, 7.44, 29.47], [8.5, 7.03, 29.74], [1.2, 6.05, 28.93], [4.38, 5.1, 27.65], [7.15, 6.32, 28.66]], "relaxed_positions_A": [[2.2, 1.33, 6.51], [4.4, 6.69, 6.54], [2.2, 4.59, 6.68], [4.39, 9.91, 6.93], [2.2, 7.66, 7.17], [0.0, 1.97, 7.16], [4.4, 3.76, 9.03], [2.2, 9.41, 9.11], [4.39, 6.97, 9.58], [2.2, 1.39, 9.65], [0.0, 10.21, 10.09], [2.2, 4.55, 10.06], [2.2, 6.31, 11.92], [4.39, 0.7, 11.92], [2.2, 9.55, 12.38], [4.39, 3.94, 12.38], [2.2, 1.56, 12.85], [0.0, 7.17, 12.85], [4.39, 8.89, 14.72], [2.2, 3.28, 14.72], [4.39, 0.91, 15.18], [2.2, 6.52, 15.18], [0.0, 4.14, 15.65], [2.2, 9.75, 15.65], [2.2, 0.25, 17.51], [4.39, 5.86, 17.51], [2.2, 3.49, 17.98], [4.39, 9.1, 17.98], [2.2, 6.72, 18.45], [0.0, 1.11, 18.45], [4.39, 2.83, 20.31], [2.2, 8.44, 20.31], [4.39, 6.07, 20.78], [2.2, 0.45, 20.78], [0.0, 9.3, 21.24], [2.2, 3.69, 21.24], [2.19, 5.35, 23.2], [4.4, 11.06, 23.06], [2.2, 8.6, 23.53], [4.38, 2.94, 23.61], [2.17, 0.54, 24.13], [8.79, 6.19, 24.0], [4.42, 7.96, 25.91], [2.18, 2.33, 25.92], [0.16, 10.94, 26.81], [2.28, 5.41, 26.72], [8.72, 2.85, 26.7], [2.22, 8.69, 26.56], [6.59, 1.33, 6.51], [0.0, 6.69, 6.54], [6.59, 4.59, 6.68], [8.79, 9.91, 6.93], [6.59, 7.66, 7.17], [4.4, 1.97, 7.16], [0.0, 3.76, 9.03], [6.59, 9.41, 9.11], [8.79, 6.97, 9.58], [6.59, 1.39, 9.65], [4.4, 10.21, 10.09], [6.59, 4.55, 10.06], [6.59, 6.31, 11.92], [8.79, 0.7, 11.92], [6.59, 9.55, 12.38], [8.79, 3.94, 12.38], [6.59, 1.56, 12.85], [4.39, 7.17, 12.85], [8.79, 8.89, 14.72], [6.59, 3.28, 14.72], [8.79, 0.91, 15.18], [6.59, 6.52, 15.18], [4.39, 4.14, 15.65], [6.59, 9.75, 15.65], [6.59, 0.25, 17.51], [8.79, 5.86, 17.51], [6.59, 3.49, 17.98], [8.79, 9.1, 17.98], [6.59, 6.72, 18.45], [4.39, 1.11, 18.45], [8.79, 2.83, 20.31], [6.59, 8.44, 20.31], [8.79, 6.07, 20.78], [6.59, 0.45, 20.78], [4.39, 9.3, 21.24], [6.59, 3.69, 21.24], [6.59, 5.35, 23.16], [0.02, 11.06, 23.02], [6.6, 8.58, 23.48], [8.77, 2.95, 23.59], [6.66, 0.5, 24.15], [4.39, 6.25, 23.93], [0.01, 7.86, 25.94], [6.53, 2.4, 25.81], [4.44, 11.16, 26.48], [6.39, 5.55, 26.5], [4.37, 3.01, 26.81], [6.63, 8.95, 26.33], [7.09, 2.27, 47.21], [4.0, 2.29, 47.21], [1.15, 2.9, 46.56], [5.55, 9.76, 46.19], [2.66, 1.71, 46.09], [8.44, 1.71, 46.09], [1.16, 0.4, 46.01], [3.71, 0.34, 45.0], [7.39, 0.34, 44.99], [2.8, 2.65, 44.36], [8.29, 2.65, 44.36], [5.55, 2.57, 44.06], [1.15, 10.07, 43.54], [7.05, 1.48, 43.36], [4.04, 1.48, 43.36], [5.55, 0.35, 42.76], [8.26, 0.37, 42.25], [2.83, 0.38, 42.26], [7.22, 2.65, 41.72], [3.86, 2.66, 41.73], [1.15, 2.66, 41.27], [5.55, 9.95, 40.63], [2.66, 1.53, 40.64], [8.45, 1.53, 40.64], [1.16, 0.41, 40.01], [3.88, 0.42, 39.55], [7.23, 0.41, 39.55], [2.82, 2.65, 38.98], [8.26, 2.66, 38.99], [5.55, 2.66, 38.53], [1.16, 9.95, 37.9], [7.05, 1.53, 37.9], [4.05, 1.53, 37.9], [5.56, 0.41, 37.27], [8.28, 0.42, 36.82], [2.84, 0.41, 36.81], [7.22, 2.65, 36.25], [3.86, 2.66, 36.26], [1.15, 2.66, 35.8], [5.55, 9.95, 35.16], [2.66, 1.53, 35.17], [8.45, 1.53, 35.17], [1.16, 0.41, 34.54], [3.96, 0.53, 34.07], [7.18, 0.54, 34.02], [2.82, 2.73, 33.56], [8.32, 2.76, 33.57], [5.54, 2.87, 32.98], [1.11, 9.91, 32.21], [7.09, 1.76, 32.42], [4.05, 1.68, 32.44], [5.58, 0.67, 31.73], [8.25, 0.59, 31.3], [2.8, 0.49, 31.44], [7.4, 2.96, 30.87], [3.67, 2.76, 30.8], [1.18, 2.71, 29.91], [5.6, 10.02, 30.03], [2.63, 1.4, 29.71], [8.32, 1.63, 29.57], [1.16, 0.28, 29.07], [4.09, 0.69, 28.75], [6.64, 9.97, 27.61], [7.09, 7.88, 47.21], [4.0, 7.9, 47.21], [1.15, 8.51, 46.56], [5.55, 4.15, 46.19], [2.66, 7.32, 46.09], [8.44, 7.32, 46.09], [1.16, 6.02, 46.01], [3.71, 5.96, 45.0], [7.39, 5.95, 44.99], [2.8, 8.26, 44.36], [8.29, 8.26, 44.36], [5.55, 8.18, 44.06], [1.15, 4.46, 43.54], [7.05, 7.09, 43.36], [4.04, 7.09, 43.36], [5.55, 5.96, 42.76], [8.26, 5.99, 42.25], [2.83, 5.99, 42.26], [7.22, 8.26, 41.72], [3.86, 8.27, 41.73], [1.15, 8.27, 41.27], [5.55, 4.34, 40.63], [2.66, 7.15, 40.64], [8.45, 7.15, 40.64], [1.16, 6.02, 40.01], [3.88, 6.03, 39.55], [7.23, 6.02, 39.55], [2.82, 8.26, 38.98], [8.26, 8.27, 38.99], [5.55, 8.27, 38.53], [1.16, 4.34, 37.9], [7.05, 7.15, 37.9], [4.05, 7.15, 37.9], [5.56, 6.02, 37.27], [8.28, 6.03, 36.82], [2.84, 6.02, 36.81], [7.22, 8.26, 36.25], [3.86, 8.27, 36.26], [1.15, 8.27, 35.8], [5.55, 4.34, 35.16], [2.66, 7.15, 35.17], [8.45, 7.15, 35.17], [1.16, 6.02, 34.54], [3.92, 6.15, 34.02], [7.15, 6.13, 34.07], [2.79, 8.38, 33.6], [8.29, 8.33, 33.55], [5.57, 8.48, 32.97], [1.26, 4.33, 32.22], [7.05, 7.27, 32.44], [3.99, 7.37, 32.41], [5.52, 6.28, 31.73], [8.29, 6.05, 31.45], [2.85, 6.23, 31.27], [7.42, 8.33, 30.79], [3.65, 8.64, 30.95], [1.12, 8.31, 29.95], [5.42, 4.51, 29.92], [2.81, 7.31, 29.49], [8.51, 6.97, 29.73], [1.21, 5.93, 29.0], [4.39, 5.06, 27.67], [7.14, 6.31, 28.66]], "largest_force_eV_per_A": 0.071}, "notes_on_the_results": {"known_limit": "The crystals have begun to react or mix, which the values include, where atoms have lost at least half of their shortest bonds to their own crystal and are bonded to the other: 1 O of BaSb₂O₆ (from Sb to P) and 1 O of BaSb₂O₆ (from Sb to Ag).", "warnings": ["The slab of SrAgP carries a field, by which its levels are put 0.13 eV higher at the interface than in its middle. The values are less sure for that.", "In the slab of BaSb₂O₆, the elements' potentials have shifted from the bulk's by amounts that differ by 0.36 eV, and their mean places its edges.", "The joined cell has next to no gap in r²SCAN, so the offsets depend on how the states there are filled.", "The joined cell has rearranged, moving an atom of O in BaSb₂O₆ by 2.0 Å, and another search could end elsewhere."]}, "run_times": ["structure search with the learned potential PET-MAD and D3 (222 atoms): 811 s on 16 vCPUs (AMD EPYC).", "r²SCAN+rVV10 potentials and edges of a bulk crystal in our DFT code, 2 runs (6 to 9 atoms): 4 to 5 s each on 16 vCPUs (AMD EPYC).", "HSE06 band edges of a bulk crystal in our DFT code, 2 runs (6 to 9 atoms): 8 to 20 s each on 16 vCPUs (AMD EPYC, Intel Xeon).", "r²SCAN+rVV10 relaxation of a slab in our DFT code, 3 runs (96 to 222 atoms): 105 to 1,229 s each on 16 vCPUs (AMD EPYC, Intel Xeon).", "r²SCAN+rVV10 single point of a slab in our DFT code, 3 runs (96 to 222 atoms): 93 to 619 s each on 16 vCPUs (AMD EPYC, Intel Xeon)."]}